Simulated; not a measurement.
{"material": "P2₁/c NdCuS₂(001) on Fm-3m Li₂Te(110)", "family": "junctions of semiconductors and insulators", "design": {"substrate": "Li2Te", "film": "NdCuS2", "fit": 1}, "method": "One abrupt interface between two stoichiometric slabs in vacuum, at 0 K, with the film strained to the substrate. Indices are on the axes of each space group's standard setting. Each crystal was relaxed beforehand in r²SCAN+rVV10 in VASP. The learned potential PET-MAD ranked its faces and endings, and with D3 chose the arrangement, and but for magnetic metals and some other magnets set the film's thinning and inner displacements and each slab's far face, which DFT holds as they are. r²SCAN+rVV10 in our DFT code (PAW, 480 eV, dipole correction) relaxed up to 6 Å on each side of the interface, and the same atoms of each slab alone, for up to three pairs of endings. The values are those of the pair with the highest work of separation less the cost of its two cuts, which is the potential's less what the bare slabs gain in DFT. Band edges are those of the unstrained bulk crystals in HSE06, plus any spin–orbit shift from r²SCAN in VASP, lined up by the atoms' potentials in each slab's middle, and followed to the interface along any field there.", "check_against_measurements": {"summary": "The valence offsets were compared with published measurements on 103 pairs, whatever face was measured, and the conduction offsets on 40, many of them derived from measured gaps. They were 0.91 and 0.93 eV off (root mean square). Half of the valence offsets were within 0.38 eV, but 19 missed by over 1 eV, and the worst by 3.9 eV. Sorted afterwards, those with a face that is said to be made neutral by a partly filled plane, or with a warning of a field, did no better than predicting no change, and those with a gap of over 6 eV were about 1.2 eV off. The work and the dipole are unchecked. About a fifth of the library was added after this comparison: most of its magnets, ordered alloys and semimetals, every crystal of over 24 atoms, and those with Pr, Nd or a noble gas.", "properties": {"valence offset": {"bar": "missed, with a mean error in a change of 0.92 eV, against a bar of 0.35 and 1.76 for predicting no change", "least_change_taken_as_resolved": "0.95 eV"}, "conduction offset": {"bar": "missed, with a mean error in a change of 0.70 eV, against a bar of 0.35 and 1.42 for predicting no change", "least_change_taken_as_resolved": "0.95 eV"}}}, "known_limit": "Our DFT code often warns that a k-mesh, which is shifted off Γ, lacks the crystal's symmetry. For 107 bulk crystals with that warning, the HSE06 gaps were within 0.1 eV of VASP's. Its effect on the slabs is untested.", "warnings": ["The 4f electrons of Nd are held in the core, as for a trivalent atom, by pslibrary's PAW files with an added f projector that was set by agreement with VASP.", "In real NdCuS₂, 4f levels can lie inside this gap, which may then be narrower, and neither code has them.", "Nothing tests how far the two crystals would react in time, or whether this interface could be grown. Other faces, endings or oxygen contents can give very different values."], "caution": "Some of these results are doubtful; see the notes after them.", "substrate": {"formula": "Li2Te", "space_group": "Fm-3m", "lattice_lengths_A": [6.484, 6.484, 6.484], "face": "(110)", "cells_in_the_ending": 1, "outer_planes_before_relaxing": "Li₂Te, Li₂Te at 2.3 Å", "on_the_relaxed_bare_face": "each element's outermost atom lies at a depth of 0.0 Å for Te and 0.2 Å for Li", "hse06_gap_eV": 2.92, "r2scan_rvv10_gap_without_spin_orbit_coupling_eV": 2.86, "spin_orbit_coupling_included": true, "bare_ionisation_energy_eV": 5.32, "bare_electron_affinity_eV": 2.4}, "film": {"formula": "NdCuS2", "space_group": "P2_1/c", "lattice_lengths_A": [6.496, 7.172, 6.826], "face": "(001)", "cells_in_the_ending": 1, "outer_planes_before_relaxing": "S, Cu at 0.4 Å, NdS at 1.4 Å, NdS at 1.9 Å (the cut goes through a plane of S₂, and leaves it partly filled, with S)", "on_the_relaxed_bare_face": "each element's outermost atom lies at a depth of 0.0 Å for S, 1.2 Å for Cu and 1.3 Å for Nd", "note": "The lattice lengths are the unstrained crystal's, and the bare levels the strained film's.", "hse06_gap_eV": 2.07, "r2scan_rvv10_gap_without_spin_orbit_coupling_eV": 1.39, "spin_orbit_coupling_included": true, "bare_ionisation_energy_eV": 5.75, "bare_electron_affinity_eV": 3.68}, "fit": "2 cells of NdCuS₂(001) on 3 of Li₂Te(110), with [100] along [001], in 89.2 Å² and 184 atoms; the film is strained by −0.2% and −4.1% in the plane and +2.2% along its normal", "values": {"valence_offset_eV": 0.25, "conduction_offset_eV": -0.6, "work_of_separation_J_per_m2": 0.64, "shortest_distance_across_A": 2.4, "interface_dipole_eV": 0.68, "alignment": "straddling (type I), with the lower conduction edge in NdCuS₂ and the higher valence edge in NdCuS₂"}, "standard_errors": {}, "definitions": {"valence_offset_eV": "The film's valence edge less the substrate's.", "conduction_offset_eV": "The film's conduction edge less the substrate's.", "work_of_separation_J_per_m2": "The energy to part the interface into two relaxed slabs, with the film still strained.", "shortest_distance_across_A": "The shortest distance between an atom of the substrate and one of the film.", "interface_dipole_eV": "How far joining raises the film's levels against the substrate's, from where a common vacuum level puts them."}, "search": ["the learned potential PET-MAD, with D3's dispersion, relaxed 32 placings, and has a work of separation of 0.68 J/m² for this one", "Li₂Te ends, before relaxing and in one cell of its face, in Li₂Te, Li₂Te at 2.3 Å", "NdCuS₂ ends, before relaxing and in one cell of its face, in S, Cu at 0.4 Å, NdS at 1.4 Å, NdS at 1.9 Å (the cut goes through a plane of S₂, and leaves it partly filled, with S)", "the potential has no spin, and was given La in place of Nd"], "other_endings": [], "bonding": "shortest distance across 2.40 Å (S–Li, the film's atom first); contacts within 1.17 times their covalent radii and 0.7 Å of both atoms' shortest: S–Li 4.5 per nm² at 2.40–2.49 Å, Cu–Li 2.2 per nm² at 2.55–3.04 Å, Cu–Te 2.2 per nm² at 2.58–2.64 Å, Nd–Te 1.1 per nm² at 3.51 Å", "structure": {"cell_A": [[0.0, 6.484, 0.0], [-13.755, 0.0, 0.0], [0.0, 0.0, 56.0]], "symbols": "Li Li Te Li Li Te Li Li Te Li Li Te Li Li Te Li Li Te Li Li Te Li Li Te Li Li Te Li Li Te Li Li Te Li Li Te Li Li Te Li Li Te Li Li Te Li Li Te Li Li Te Li Li Te Li Li Te Li Li Te Li Li Te Li Li Te Li Li Te Li Li Te S Cu Nd S S Nd Cu S S Cu Nd S S Nd Cu S S Cu Nd S S Nd Cu S S Cu Nd S S Nd Cu S S Cu Nd S S Nd Cu S S Cu Nd S S Nd Cu S S Cu Nd S S Nd Cu S S Cu Nd S S Nd Cu S S Cu Nd S S Nd Cu S S Cu Nd S S Nd Cu S S Cu Nd S S Nd Cu S S Cu Nd S S Nd Cu S S Cu Nd S S Nd Cu S S Cu Nd S S Nd Cu S", "substrate_atoms": 72, "positions_from_the_learned_potential_A": [[-9.16, 4.67, 7.06], [-9.16, 1.81, 7.05], [-6.87, 3.24, 6.88], [-6.88, 1.65, 9.16], [-6.88, 4.84, 9.16], [-9.17, 0.0, 9.14], [-9.17, 4.86, 11.45], [-9.17, 1.62, 11.45], [-6.88, 3.24, 11.45], [-6.88, 1.62, 13.74], [-6.88, 4.86, 13.74], [-9.17, 0.0, 13.74], [-9.17, 4.86, 16.03], [-9.17, 1.62, 16.03], [-6.88, 3.24, 16.03], [-6.88, 1.62, 18.33], [-6.88, 4.86, 18.33], [-9.17, 0.0, 18.33], [-9.2, 4.84, 20.58], [-9.22, 1.58, 20.61], [-6.89, 3.26, 20.58], [-6.98, 1.49, 22.58], [-6.76, 5.09, 22.57], [-9.11, 6.39, 22.89], [-4.58, 4.67, 7.06], [-4.58, 1.81, 7.05], [-2.28, 3.24, 6.88], [-2.29, 1.65, 9.16], [-2.29, 4.84, 9.16], [-4.58, 0.0, 9.14], [-4.58, 4.86, 11.45], [-4.58, 1.62, 11.45], [-2.29, 3.24, 11.45], [-2.29, 1.62, 13.74], [-2.29, 4.86, 13.74], [-4.58, 0.0, 13.74], [-4.58, 4.86, 16.03], [-4.58, 1.62, 16.03], [-2.29, 3.24, 16.03], [-2.29, 1.62, 18.33], [-2.29, 4.86, 18.33], [-4.58, 0.0, 18.33], [-4.55, 4.9, 20.57], [-4.54, 1.74, 20.51], [-2.26, 3.25, 20.61], [-2.51, 1.83, 23.19], [-2.57, 4.96, 22.78], [-4.67, 0.22, 22.74], [-13.75, 4.67, 7.06], [-13.75, 1.81, 7.05], [-11.45, 3.24, 6.88], [-11.46, 1.65, 9.16], [-11.46, 4.84, 9.16], [-13.75, 0.0, 9.14], [0.0, 4.86, 11.45], [0.0, 1.62, 11.45], [-11.46, 3.24, 11.45], [-11.46, 1.62, 13.74], [-11.46, 4.86, 13.74], [0.0, 0.0, 13.74], [0.0, 4.86, 16.03], [0.0, 1.62, 16.03], [-11.46, 3.24, 16.03], [-11.46, 1.62, 18.33], [-11.46, 4.86, 18.33], [0.0, 0.0, 18.33], [-0.02, 4.87, 20.66], [-0.02, 1.57, 20.69], [-11.49, 3.18, 20.56], [-11.4, 1.69, 23.01], [-11.36, 4.87, 22.66], [-0.08, 6.41, 23.06], [-0.58, 5.66, 49.12], [-0.88, 4.06, 47.51], [-5.06, 5.04, 47.8], [-12.93, 2.41, 47.48], [-2.9, 3.27, 47.28], [-1.44, 0.87, 47.08], [-4.27, 2.16, 45.87], [-3.77, 6.43, 45.73], [-0.02, 5.28, 45.64], [-13.37, 3.03, 45.23], [-2.33, 4.44, 44.24], [-1.18, 1.82, 44.03], [-4.61, 2.91, 43.65], [-12.61, 0.31, 43.51], [-3.01, 1.68, 42.49], [-3.49, 5.96, 42.1], [-0.36, 4.77, 42.11], [-0.83, 2.57, 41.72], [-4.97, 3.93, 40.74], [-13.0, 1.33, 40.57], [-2.66, 2.43, 40.17], [-1.54, 6.29, 40.02], [-4.26, 1.21, 39.03], [-3.85, 5.49, 38.65], [-13.75, 4.3, 38.65], [-13.34, 2.1, 38.27], [-2.3, 3.5, 37.28], [-1.18, 0.87, 37.12], [-4.6, 1.98, 36.73], [-12.63, 5.86, 36.56], [-3.01, 0.74, 35.58], [-3.49, 5.02, 35.19], [-0.36, 3.83, 35.2], [-0.83, 1.63, 34.81], [-4.97, 2.99, 33.83], [-13.0, 0.39, 33.66], [-2.66, 1.49, 33.27], [-1.54, 5.36, 33.11], [-4.26, 0.27, 32.12], [-3.85, 4.55, 31.74], [-13.75, 3.36, 31.74], [-13.34, 1.16, 31.36], [-2.31, 2.55, 30.34], [-1.2, 6.42, 30.19], [-4.62, 1.02, 29.78], [-12.62, 4.92, 29.67], [-3.09, 6.28, 28.55], [-3.49, 4.03, 28.17], [-0.37, 2.9, 28.19], [-0.84, 0.7, 27.95], [-4.92, 2.06, 26.62], [-12.98, 5.94, 26.96], [-2.63, 0.54, 26.36], [-1.56, 4.49, 26.19], [-4.31, 5.72, 25.15], [-3.62, 3.6, 24.52], [-7.46, 5.66, 49.12], [-7.76, 4.06, 47.51], [-11.94, 5.04, 47.8], [-6.05, 2.41, 47.48], [-9.78, 3.27, 47.28], [-8.31, 0.87, 47.08], [-11.15, 2.16, 45.87], [-10.65, 6.43, 45.73], [-6.9, 5.28, 45.64], [-6.49, 3.03, 45.23], [-9.21, 4.44, 44.24], [-8.05, 1.82, 44.03], [-11.49, 2.91, 43.65], [-5.73, 0.31, 43.51], [-9.89, 1.68, 42.49], [-10.36, 5.96, 42.1], [-7.24, 4.77, 42.11], [-7.71, 2.57, 41.72], [-11.85, 3.93, 40.74], [-6.12, 1.33, 40.57], [-9.54, 2.43, 40.17], [-8.42, 6.29, 40.02], [-11.14, 1.21, 39.03], [-10.72, 5.49, 38.65], [-6.87, 4.3, 38.65], [-6.46, 2.1, 38.27], [-9.18, 3.5, 37.28], [-8.06, 0.87, 37.12], [-11.48, 1.98, 36.73], [-5.75, 5.86, 36.56], [-9.89, 0.74, 35.58], [-10.36, 5.02, 35.19], [-7.24, 3.83, 35.2], [-7.71, 1.63, 34.81], [-11.85, 2.99, 33.83], [-6.12, 0.39, 33.66], [-9.54, 1.49, 33.27], [-8.42, 5.36, 33.11], [-11.14, 0.27, 32.12], [-10.72, 4.55, 31.74], [-6.87, 3.36, 31.74], [-6.46, 1.16, 31.36], [-9.12, 2.6, 30.24], [-8.03, 6.44, 30.15], [-11.46, 1.08, 29.87], [-5.76, 4.89, 29.55], [-9.91, 6.34, 28.6], [-10.36, 4.12, 28.19], [-7.22, 2.99, 27.95], [-7.58, 0.72, 27.92], [-11.84, 2.0, 26.89], [-6.18, 5.95, 26.55], [-9.44, 0.78, 26.54], [-8.77, 4.7, 26.01], [-12.49, 5.24, 24.92], [-11.13, 3.5, 24.6]], "relaxed_positions_A": [[-9.16, 4.67, 7.06], [-9.16, 1.81, 7.05], [-6.87, 3.24, 6.88], [-6.88, 1.65, 9.16], [-6.88, 4.84, 9.16], [-9.17, 0.0, 9.14], [-9.17, 4.86, 11.45], [-9.17, 1.62, 11.45], [-6.88, 3.24, 11.45], [-6.88, 1.62, 13.74], [-6.88, 4.86, 13.74], [-9.17, 0.0, 13.74], [-9.17, 4.86, 16.03], [-9.17, 1.62, 16.03], [-6.88, 3.24, 16.03], [-6.88, 1.62, 18.33], [-6.88, 4.86, 18.33], [-9.17, 0.0, 18.33], [-9.19, 4.82, 20.59], [-9.21, 1.56, 20.63], [-6.89, 3.24, 20.59], [-6.96, 1.5, 22.65], [-6.75, 5.06, 22.58], [-9.08, 6.36, 22.93], [-4.58, 4.67, 7.06], [-4.58, 1.81, 7.05], [-2.28, 3.24, 6.88], [-2.29, 1.65, 9.16], [-2.29, 4.84, 9.16], [-4.58, 0.0, 9.14], [-4.58, 4.86, 11.45], [-4.58, 1.62, 11.45], [-2.29, 3.24, 11.45], [-2.29, 1.62, 13.74], [-2.29, 4.86, 13.74], [-4.58, 0.0, 13.74], [-4.58, 4.86, 16.03], [-4.58, 1.62, 16.03], [-2.29, 3.24, 16.03], [-2.29, 1.62, 18.33], [-2.29, 4.86, 18.33], [-4.58, 0.0, 18.33], [-4.54, 4.88, 20.58], [-4.54, 1.72, 20.53], [-2.27, 3.23, 20.64], [-2.52, 1.8, 23.31], [-2.6, 4.89, 22.85], [-4.66, 0.19, 22.76], [-13.75, 4.67, 7.06], [-13.75, 1.81, 7.05], [-11.45, 3.24, 6.88], [-11.46, 1.65, 9.16], [-11.46, 4.84, 9.16], [-13.75, 0.0, 9.14], [0.0, 4.86, 11.45], [0.0, 1.62, 11.45], [-11.46, 3.24, 11.45], [-11.46, 1.62, 13.74], [-11.46, 4.86, 13.74], [0.0, 0.0, 13.74], [0.0, 4.86, 16.03], [0.0, 1.62, 16.03], [-11.46, 3.24, 16.03], [-11.46, 1.62, 18.33], [-11.46, 4.86, 18.33], [0.0, 0.0, 18.33], [-0.02, 4.85, 20.68], [-0.03, 1.55, 20.71], [-11.48, 3.16, 20.6], [-11.38, 1.67, 23.09], [-11.35, 4.82, 22.72], [-0.09, 6.36, 23.11], [-0.57, 5.7, 49.02], [-0.87, 4.1, 47.41], [-5.05, 5.08, 47.7], [-12.92, 2.45, 47.39], [-2.89, 3.31, 47.18], [-1.43, 0.91, 46.98], [-4.26, 2.2, 45.77], [-3.76, 6.47, 45.63], [-0.01, 5.32, 45.54], [-13.36, 3.07, 45.13], [-2.32, 4.48, 44.14], [-1.17, 1.86, 43.93], [-4.6, 2.95, 43.55], [-12.6, 0.35, 43.41], [-3.0, 1.72, 42.4], [-3.48, 6.0, 42.0], [-0.35, 4.81, 42.01], [-0.82, 2.61, 41.62], [-4.96, 3.97, 40.64], [-12.99, 1.37, 40.47], [-2.65, 2.47, 40.08], [-1.53, 6.34, 39.92], [-4.25, 1.25, 38.93], [-3.84, 5.53, 38.55], [-13.74, 4.34, 38.55], [-13.33, 2.14, 38.17], [-2.29, 3.54, 37.18], [-1.17, 0.91, 37.02], [-4.59, 2.02, 36.63], [-12.62, 5.9, 36.46], [-3.0, 0.78, 35.49], [-3.48, 5.06, 35.09], [-0.35, 3.87, 35.1], [-0.82, 1.67, 34.71], [-4.96, 3.03, 33.73], [-12.99, 0.43, 33.56], [-2.65, 1.53, 33.17], [-1.53, 5.4, 33.01], [-4.25, 0.31, 32.03], [-3.84, 4.59, 31.64], [-13.74, 3.4, 31.64], [-13.33, 1.2, 31.26], [-2.3, 2.59, 30.31], [-1.2, 6.46, 30.18], [-4.62, 1.08, 29.7], [-12.63, 4.99, 29.61], [-3.06, 6.34, 28.54], [-3.47, 4.08, 28.21], [-0.37, 2.97, 28.18], [-0.86, 0.78, 27.89], [-4.88, 2.06, 26.81], [-12.98, 6.02, 26.96], [-2.63, 0.56, 26.33], [-1.58, 4.56, 26.23], [-4.34, 5.73, 25.2], [-3.64, 3.58, 24.66], [-7.45, 5.7, 49.02], [-7.75, 4.1, 47.41], [-11.93, 5.08, 47.7], [-6.04, 2.45, 47.39], [-9.77, 3.31, 47.18], [-8.3, 0.91, 46.98], [-11.14, 2.2, 45.77], [-10.64, 6.47, 45.63], [-6.89, 5.32, 45.54], [-6.48, 3.07, 45.13], [-9.2, 4.48, 44.14], [-8.04, 1.86, 43.93], [-11.48, 2.95, 43.55], [-5.72, 0.35, 43.41], [-9.88, 1.72, 42.4], [-10.35, 6.0, 42.0], [-7.23, 4.81, 42.01], [-7.7, 2.61, 41.62], [-11.84, 3.97, 40.64], [-6.11, 1.37, 40.47], [-9.53, 2.47, 40.08], [-8.41, 6.34, 39.92], [-11.13, 1.25, 38.93], [-10.71, 5.53, 38.55], [-6.86, 4.34, 38.55], [-6.45, 2.14, 38.17], [-9.17, 3.54, 37.18], [-8.05, 0.91, 37.02], [-11.47, 2.02, 36.63], [-5.74, 5.9, 36.46], [-9.88, 0.78, 35.49], [-10.35, 5.06, 35.09], [-7.23, 3.87, 35.1], [-7.7, 1.67, 34.71], [-11.84, 3.03, 33.73], [-6.11, 0.43, 33.56], [-9.53, 1.53, 33.17], [-8.41, 5.4, 33.01], [-11.13, 0.31, 32.03], [-10.71, 4.59, 31.64], [-6.86, 3.4, 31.64], [-6.45, 1.2, 31.26], [-9.11, 2.62, 30.22], [-8.04, 6.47, 30.15], [-11.45, 1.12, 29.81], [-5.77, 4.96, 29.5], [-9.9, 6.39, 28.59], [-10.36, 4.16, 28.21], [-7.24, 3.06, 27.95], [-7.61, 0.8, 27.87], [-11.8, 2.05, 26.99], [-6.18, 5.97, 26.63], [-9.46, 0.79, 26.5], [-8.78, 4.75, 26.03], [-12.49, 5.19, 24.97], [-11.11, 3.48, 24.69]], "largest_force_eV_per_A": 0.029}, "notes_on_the_results": {"warnings": ["In the slab of NdCuS₂, the elements' potentials have shifted from the bulk's by amounts that differ by 0.29 eV, and their mean places its edges.", "NdCuS₂'s bare levels, and so the dipole, are those of its partly filled plane, and may be far from a real surface's. So may the line-up, where the crystals hardly bond.", "The joined cell has rearranged, moving an atom of Cu in NdCuS₂ by 1.5 Å, and another search could end elsewhere."]}, "run_times": ["structure search with the learned potential PET-MAD and D3 (184 atoms): 300 s on 16 vCPUs (AMD EPYC).", "r²SCAN+rVV10 potentials and edges of a bulk crystal in our DFT code, 2 runs (3 to 16 atoms): 5 to 11 s each on 16 vCPUs (AMD EPYC, Intel Xeon).", "HSE06 band edges of a bulk crystal in our DFT code (3 atoms): 6 s on 16 vCPUs (Intel Xeon).", "HSE06 band edges of a bulk crystal in our DFT code (16 atoms): 49 s on 16 vCPUs (Intel Xeon).", "r²SCAN+rVV10 relaxation of a slab in our DFT code, 3 runs (72 to 184 atoms): 59 to 980 s each on 16 vCPUs (Intel Xeon).", "r²SCAN+rVV10 single point of a slab in our DFT code, 3 runs (72 to 184 atoms): 42 to 672 s each on 16 vCPUs (AMD EPYC, Intel Xeon)."]}